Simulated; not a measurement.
{"series": "Adsorption of the compounds MCl3 on hydroxylated anatase TiO₂(001), with 4.7 terminal OH per nm²", "what_changes": "the central atom M", "about": "These values are gathered from the members' own records, and the series may have further members that aren't given here. A pair of members is compared in the methods that have both. The methods disagree on it if two put it in opposite orders, each by more than any stated margin, and it's otherwise too close to tell if one is within that margin. Signs are counted likewise. A percentage is null where the mean size is within the margin. Agreement between methods doesn't show that they're right.", "quantities": [{"quantity": "adsorption energy, in eV", "methods_and_checks": ["Plane-wave PAW DFT, with one adsorbate in a periodic slab's cell. A learned potential proposed the poses, r²SCAN+rVV10 relaxed the best, and the other functionals took its lowest structure, which they relaxed again on metals and left as it was elsewhere, so another form may be lower in them. Each value is for the lowest structure found in which the adsorbate stays whole, counted from the clean slab and the free adsorbate, and is negative for binding. A member that reacted in every start, or in effect in its lowest structure, is missing. Reactions weren't searched for and no barrier was calculated, so a member with no remark on a lower product may be only metastable too. Members can also differ in their cell, as each one's coverage shows, and unlike surfaces in their slab's thickness and in how fully they're ended."], "members": [{"member": "AlCl3", "note": "0.8 per nm²; Al bonded to the surface's O at 1.81 Å, hydrogen-bonded; counted from the monomer, though its vapour can be largely dimers; its class is unchecked against measurements", "r²SCAN+rVV10": -2.22, "rev-vdW-DF2": -2.0, "RPBE-D3": -1.97, "HSE06-D3": -2.39, "ωB97M-V": -2.2}, {"member": "PCl3", "note": "0.8 per nm²; hydrogen-bonded; its class is unchecked against measurements", "r²SCAN+rVV10": -0.54, "rev-vdW-DF2": -0.44, "RPBE-D3": -0.51, "HSE06-D3": -0.67, "ωB97M-V": -0.58}, {"member": "GaCl3", "note": "0.8 per nm²; Ga bonded to the surface's O at 1.91 Å, hydrogen-bonded; counted from the monomer, though its vapour can be largely dimers; its class is unchecked against measurements", "r²SCAN+rVV10": -1.75, "rev-vdW-DF2": -1.5, "RPBE-D3": -1.47, "HSE06-D3": -1.89, "ωB97M-V": -1.72}, {"member": "InCl3", "note": "0.8 per nm²; In bonded to the surface's O at 2.13 Å, hydrogen-bonded; counted from the monomer, though its vapour can be largely dimers; its class is unchecked against measurements", "r²SCAN+rVV10": -1.74, "rev-vdW-DF2": -1.49, "RPBE-D3": -1.46, "HSE06-D3": -1.89, "ωB97M-V": -1.72}], "agreement": {"margin": 0.05, "all methods": {"on_each_member's_sign": {"agree": 4, "disagree": 0}, "on_each_pair's_order": {"agree": 5, "disagree": 0, "too_close_to_tell": 1}}, "rev-vdW-DF2 against r²SCAN+rVV10": {"on_each_member's_sign": {"agree": 4, "disagree": 0}, "on_each_pair's_order": {"agree": 5, "disagree": 0, "too_close_to_tell": 1}, "mean_difference": 0.205, "mean_absolute_difference_as_percent_of_the_mean_size": 13.1, "mean_absolute_difference_in_changes_between_members_as_percent_of_their_mean_size": 9.5}, "RPBE-D3 against r²SCAN+rVV10": {"on_each_member's_sign": {"agree": 4, "disagree": 0}, "on_each_pair's_order": {"agree": 5, "disagree": 0, "too_close_to_tell": 1}, "mean_difference": 0.21, "mean_absolute_difference_as_percent_of_the_mean_size": 13.4, "mean_absolute_difference_in_changes_between_members_as_percent_of_their_mean_size": 15.4}, "HSE06-D3 against r²SCAN+rVV10": {"on_each_member's_sign": {"agree": 4, "disagree": 0}, "on_each_pair's_order": {"agree": 5, "disagree": 0, "too_close_to_tell": 1}, "mean_difference": -0.147, "mean_absolute_difference_as_percent_of_the_mean_size": 9.4, "mean_absolute_difference_in_changes_between_members_as_percent_of_their_mean_size": 2.6}, "ωB97M-V against r²SCAN+rVV10": {"on_each_member's_sign": {"agree": 4, "disagree": 0}, "on_each_pair's_order": {"agree": 5, "disagree": 0, "too_close_to_tell": 1}, "mean_difference": 0.0075, "mean_absolute_difference_as_percent_of_the_mean_size": 1.8, "mean_absolute_difference_in_changes_between_members_as_percent_of_their_mean_size": 4.2}}}]}